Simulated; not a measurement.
{"reaction": "Ru(tmm)(CO)2 + N2H4 → Ru(NH2)2(tmm)(CO)2", "what": "Oxidative addition in the gas: the metal inserts into the N–NH2 bond of N2H4.", "abbreviations": {"tmm": "trimethylenemethane, C4H6"}, "about": "One reaction of two uncharged molecules in the gas. The first is a precursor for atomic layer or chemical vapour deposition, a fragment of one or the product of its earlier exchanges, and the other a co-reactant, etchant, by-product or radical that it may meet. Such reactions run where doses overlap, and are only analogues of those on a surface. The reaction was listed by rule, so the same pair may react faster in another way, and its molecules may never have been made. Each is taken as a monomer, though some, such as BH3 and many of Al's, dimerise. Formulas show which atoms are joined, and no multiple bonds.", "method": {"program": "PySCF 2.15.1, in Gaussian basis sets with density fitting. Elements beyond Kr have scalar-relativistic core potentials, and lighter ones no relativity.", "search": "The learned potential OrbMol-v2 searched each molecule's shapes, conformers and spins. It sought the path from random guesses with the bonds half made, and by drawing the free molecules together, and followed each saddle down on both sides. Isomers of one complex are taken to interconvert freely.", "structures": "The lowest few forms of each molecule and the lowest path's saddles were relaxed in ωB97X-D3(BJ), in def2-TZVP with def2-SVP on C and H. So were that path's intermediates, and the reactants' complex and the deepest one where the potential binds them by over 34 kJ/mol, in one whole spin. That functional also gave the harmonic vibrations (by finite differences), the dipoles, the Mayer bond orders and the Hirshfeld charges, whose free atoms are spherical, spin-restricted Hartree–Fock ones.", "energies": "Single points on those structures in def2-TZVPD, with no counterpoise correction. ωB97M-V is the main method, and each molecule has the spin that is lowest in it. Open shells are unrestricted, and so is a singlet saddle, pair's complex or molecule with a partly filled d shell, where ωB97X-D3(BJ) finds that lower. Those states were tested for stability only in that functional, from which the others start. The d⁰ molecules of Cr, Ru and Os were tested too, unless a doubt says otherwise, but are taken as open shells only where all four functionals prefer that by 8 kJ/mol or more, since exact exchange favours it. Other singlet molecules are restricted and untested. r²SCAN has no exact exchange, and usually puts barriers too low. Spin–orbit coupling is left out, but for the levels of free O, OH and halogen atoms, which are from separate first-order PBE0 runs in our DFT code.", "thermal_terms": "Ideal gases at 1 bar, of rigid rotors with unscaled harmonic vibrations, each in one conformer. The entropy of modes under about 100 cm⁻¹ is damped by Grimme's formula. All the methods share these terms.", "rates": "Transition-state theory from the free reactants over each saddle, with Eckart's tunnelling. That is in series with their meeting, as hard spheres 5 Å across, and with the products' parting, by detailed balance with such a meeting (or for a single product, with its falling apart at kT/h). They're forward rates, in the limit of high pressure, with any complex in a steady state. An error of 10 kJ/mol changes one eightfold at 300 °C. The shared entropies' error can be tenfold too, and isn't in the spread."}, "known_errors": ["Against measurements on small molecules, ωB97M-V missed three of our five marks. Its reaction enthalpies are off by 7 kJ/mol on average (8%) in 27 cases with no transition metal, which passed, and by 20 (24%) in 14 with one, which missed. Its 16 rates of abstraction are off threefold on average, which passed. Its 12 other rates are off twentyfold, and their changes between like cases by 106%, which missed. The worst are its only two of transition metals: Ti(NMe2)4 with NH3 is ten million times too slow, for no known reason, and Fe(CO)4 with H2, which changes spin, 20,000 times too fast. Its 20 activation energies are off by 7 kJ/mol (42%), which missed. In that order CCSD(T), which lacks that Ti case, is off by 6%, 16%, elevenfold, eightfold and 21%. Four more cases have no calculated rate. Nearly all the rates are of silanes and germanes, and none is of Mo, W, Ru, Rh or Ir, nor of an exchange between centres, a silylation, an addition to an oxo or a transfer of O.", "In 47 random cases with a rate, most of them small, a separate search from other random starts gave one over ten times higher in 1 (2%), by 300,000 times, and over ten times lower in 2.", "DFT refines only the potential's lowest saddle for a stage, unless that fails. "], "molecules": {"Ru(tmm)(CO)2": {"spin": "singlet", "charges_e": ["Ru +0.34"], "dipole_D": 1.52, "symmetry_number": 1}, "N2H4": {"spin": "singlet", "reacting_bonds": ["N–N 1.42 Å, order 1.08"], "charges_e": ["N -0.23"], "dipole_D": 2.04, "symmetry_number": 2}, "Ru(NH2)2(tmm)(CO)2": {"search": "This form is from a further search, which made its ligands change places. It's 4 kJ/mol under the first search's in ωB97M-V, from which the path was sought.", "spin": "triplet", "reacting_bonds": ["Ru–N 1.97 Å, order 0.98"], "charges_e": ["Ru +0.41"], "dipole_D": 0.1, "symmetry_number": 1}}, "the_parted_bond_in_the_product": "N–N 3.85 Å, order 0.07", "reaction_enthalpy_at_298_K_kJ_mol": {"ωB97M-V": 45.7, "PW6B95-D3(BJ)": 48.4, "PBE0-D3(BJ)": 36.9, "r²SCAN-D4": 2.9, "range": "45.5 kJ/mol, 136% of their mean size", "signs": "agree"}, "of_which_zero_point_kJ_mol": -14.6, "reaction_entropy_at_298_K_J_mol_K": -124.5, "ωB97M-V_reaction_free_energy_at_1_bar_kJ_mol": {"100 °C": 92.8, "200 °C": 105.7, "300 °C": 118.1, "400 °C": 130.2}, "paths": [{"whole_spin": "singlet", "tries": 354, "path": "The lowest found. A lower one may exist.", "stages": [{"saddle_between": "the reactants' complex and the product, by descents in DFT", "imaginary_mode_cm-1": "975i", "enthalpy_over_the_free_reactants_at_298_K_kJ_mol": {"ωB97M-V": 186.0, "PW6B95-D3(BJ)": 173.6, "PBE0-D3(BJ)": 175.2, "r²SCAN-D4": 133.7, "range": "52.3 kJ/mol, 31% of their mean size", "signs": "agree"}, "of_which_zero_point_kJ_mol": -9.5, "entropy_at_298_K_J_mol_K": -163.8, "parting": ["N–N 2.07 Å, order 0.55"], "forming": ["Ru–N 2.23 Å, order 0.45", "Ru–N 2.45 Å, order 0.40"], "charge_on_the_first_reactants_atoms_e": 0.07, "spin_on_them": -0.41, "structure_Å": "Ru 0.00 0.00 0.00; C -0.28 0.72 -2.09; H -1.31 0.91 -2.40; H 0.35 0.17 -2.80; C 0.34 1.64 -1.19; C -0.55 2.06 -0.13; H -0.15 2.71 0.66; H -1.60 2.25 -0.39; C 1.65 1.32 -0.70; H 2.09 1.98 0.05; H 2.34 0.80 -1.36; C 0.49 0.14 1.85; O 0.78 0.32 2.94; C -1.82 -0.59 0.18; O -2.93 -0.85 0.28; N 1.22 -1.58 -1.00; H 0.83 -2.30 -1.59; H 2.12 -1.88 -0.66; N 0.26 -2.35 0.67; H -0.13 -3.08 0.08; H 1.16 -2.68 1.00"}], "lowest_complexes_found": [{"what": "the reactants' complex", "enthalpy_over_the_free_reactants_at_298_K_kJ_mol": {"ωB97M-V": -129.7, "PW6B95-D3(BJ)": -118.6, "PBE0-D3(BJ)": -128.2, "r²SCAN-D4": -130.9, "range": "12.3 kJ/mol, 10% of their mean size", "signs": "agree"}, "entropy_at_298_K_J_mol_K": -167.0, "parting": ["N–N 1.43 Å, order 1.07"], "forming": ["Ru–N 2.19 Å, order 0.39", "Ru–N 3.06 Å, order 0.02"], "charge_on_the_first_reactants_atoms_e": -0.2}]}, {"whole_spin": "triplet", "tries": 556, "path": "The lowest that one search found, which DFT didn't confirm whole, so it has no rate. A lower one may exist.", "another_search": "Those tries were in two searches, of which the other gave a path that DFT didn't confirm whole.", "stages": [{"no_saddle_in_DFT": "The potential has one between the reactants' complex and the product. DFT converged no saddle from it.", "electronic_energy_of_the_potentials_saddle_over_the_free_reactants_kJ_mol": {"ωB97M-V": 221.6, "PW6B95-D3(BJ)": 213.7, "PBE0-D3(BJ)": 198.9, "r²SCAN-D4": 162.6, "range": "59.0 kJ/mol, 30% of their mean size", "signs": "agree"}}]}], "rates": {"whole_spin": "singlet", "°C": [100, 200, 300, 400], "log10_rate_constant_cm3_per_molecule_and_s": {"ωB97M-V": [-40.8, -35.2, -31.5, -28.8], "PW6B95-D3(BJ)": [-39.0, -33.8, -30.4, -27.9], "PBE0-D3(BJ)": [-39.3, -34.0, -30.5, -28.0], "r²SCAN-D4": [-33.4, -29.4, -26.7, -24.8], "range": [7.4, 5.8, 4.8, 4.0]}, "ωB97M-V_log10_chance_per_collision": [-31.4, -25.9, -22.2, -19.6], "ωB97M-V_limited_at_300_°C_by": "a saddle", "ωB97M-V_tunnelling_factor_at_the_highest_saddle": [2.0, 1.5, 1.3, 1.2]}, "doubts": ["A single product has to lose its energy in collisions, so at a reactor's low pressure the rate can be far lower, or the product may fall apart in another way.", "Some of these results are doubtful; see the notes after them."], "notes_on_the_results": {"doubts": ["In ωB97X-D3(BJ) Ru(NH2)2(tmm)(CO)2 has a singlet form at least 252 kJ/mol lower, in which a new C–N bond has formed, so it may not last.", "The singlet saddle mixes spins (⟨S²⟩ is 0.45 in ωB97M-V, for 0), so one determinant describes it poorly, and nothing was projected out.", "The rate is the singlet path's, which the products in their lowest spins can reach only by a change of spin. That crossing wasn't calculated, and can make it far slower, unless they can first form in that spin at little cost.", "At 100 °C and 1 bar a complex's free energy in ωB97M-V is 67 kJ/mol under both the free reactants' and the products'. So once collisions have cooled it the pair can be held there, and the products may come far more slowly than this rate, which counts only free reactants.", "The product's values are for its lowest isomer, whose new ligands are 156° apart. The path may end in a higher isomer that has them side by side, and no way between the two was sought."]}, "run_times": ["search over shapes, conformers and spins, with the learned potential OrbMol-v2, 3 runs (6 to 21 atoms): 16 to 298 s each on 4 vCPUs (AMD EPYC).", "ωB97X-D3(BJ) relaxations and vibrations, and single points in four functionals, in PySCF (15 atoms): 1,134 s on 8 vCPUs (AMD EPYC).", "ωB97X-D3(BJ) relaxations and vibrations, and single points in four functionals, in PySCF (6 atoms): 35 s on 4 vCPUs (AMD EPYC).", "ωB97X-D3(BJ) relaxations and vibrations, and single points in four functionals, in PySCF, 2 runs (21 atoms): 2,947 to 6,621 s each on 16 vCPUs (AMD EPYC, Intel Xeon).", "search for a reaction's path, with the learned potential OrbMol-v2, 6 runs (21 atoms): 846 to 2,088 s each on 16 vCPUs (AMD EPYC).", "ωB97X-D3(BJ) saddle search and vibrations, and single points in four functionals, in PySCF, 4 runs (21 atoms): 2,116 to 8,618 s each on 16 vCPUs (AMD EPYC).", "ωB97X-D3(BJ) relaxation of a complex, its vibrations, and single points in four functionals, in PySCF (21 atoms): 1,404 s on 16 vCPUs (AMD EPYC).", "search for forms with the ligands in other places, with the learned potential OrbMol-v2 (21 atoms): 56 s on 4 vCPUs (AMD EPYC)."]}